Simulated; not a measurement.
{"material": "amorphous Ge₃₈Ga₆S₃₃Se₂₃", "family": "chalcogenide glasses", "design": {"Ge": 38, "As": 0, "Sb": 0, "Si": 0, "Ga": 6, "chalcogens": {"S": 59, "Se": 41}}, "nominal_atomic_percent": {"Ge": 38, "Ga": 6, "S": 33.04, "Se": 22.96}, "method": "One small cell of this glass, which a learned potential quenched from the melt. r²SCAN-D3 in the DFT code relaxed the atoms without spin, in a cell whose volume the potential had set, and HSE06 was run on the result. A gap lies between a cell's highest filled and lowest empty levels at Γ. The gap without tail states leaves about four orbitals per hundred atoms out of each band. The formation energy is from the elements' crystals, with no correction. The quench is many orders of magnitude faster than any real melt's, and the glass has no hydrogen or pores, so a deposited film may be denser or lighter. This composition may crystallise or unmix when it is really melted. In tests r²SCAN-D3 lowered the potential's resting cells by 20 to 75 meV/atom, so the potential's structures are approximate.", "check_against_measurements": "None of these values has been checked against measurements.", "atoms_in_the_cell": {"Ga": 4, "Ge": 30, "S": 26, "Se": 18}, "shows_crystalline_order": false, "formation_energy_ev_per_atom": -0.243, "r2scan_gap_ev": 1.1, "r2scan_gap_without_tail_states_ev": 1.772, "hse06_gap_ev": 1.491, "hse06_gap_without_tail_states_ev": 2.232, "relaxation": {"converged": true, "steps": 20, "energy_change_ev": -2.748, "largest_force_left_ev_per_angstrom": 0.034}, "structure_from_the_learned_potential": {"cubic_cell_side_angstrom": 12.602, "positions_angstrom": {"Ga": [[11.146, 8.856, 5.532], [6.3, 7.546, 1.29], [6.06, 11.109, 1.687], [1.824, 10.374, 6.285]], "Ge": [[8.058, 10.932, 8.624], [6.503, 3.617, 8.646], [3.184, 8.496, 9.711], [10.277, 7.125, 11.951], [9.473, 4.153, 10.83], [1.746, 1.748, 12.339], [0.365, 1.091, 2.841], [12.066, 8.107, 0.832], [4.982, 5.378, 3.52], [10.251, 6.089, 4.319], [6.313, 1.691, 3.847], [8.921, 6.314, 8.107], [5.749, 9.221, 4.844], [0.71, 12.11, 9.787], [10.877, 6.947, 9.484], [6.612, 8.89, 9.439], [5.765, 0.381, 11.391], [10.87, 3.121, 4.035], [3.149, 1.028, 8.306], [5.663, 5.701, 7.094], [10.581, 3.316, 7.372], [9.266, 9.448, 2.191], [2.981, 11.696, 3.348], [1.498, 7.569, 3.443], [9.503, 0.65, 1.724], [3.109, 6.425, 0.353], [5.637, 1.405, 7.387], [3.224, 4.351, 9.753], [9.878, 0.78, 9.99], [12.164, 8.9, 8.709]], "S": [[7.807, 5.457, 10.006], [5.077, 3.429, 10.505], [8.566, 2.146, 11.196], [11.645, 6.727, 6.025], [4.702, 9.657, 8.481], [8.118, 11.359, 2.671], [9.305, 11.327, 10.538], [10.064, 5.027, 0.176], [7.179, 7.616, 7.403], [5.074, 6.892, 12.078], [6.387, 0.006, 9.105], [8.781, 4.487, 6.666], [3.911, 10.84, 5.415], [8.367, 8.345, 0.417], [12.247, 3.275, 5.943], [5.107, 9.163, 2.525], [6.899, 5.751, 2.541], [2.067, 3.026, 8.398], [1.956, 0.946, 4.353], [12.044, 6.704, 2.626], [0.929, 12.554, 1.017], [12.523, 3.199, 2.374], [11.235, 10.131, 1.479], [9.19, 8.497, 4.233], [10.82, 10.108, 7.386], [1.602, 8.593, 7.725]], "Se": [[11.468, 4.446, 9.411], [3.649, 6.266, 8.427], [8.076, 2.571, 2.517], [2.97, 0.083, 10.639], [5.022, 3.416, 4.891], [1.954, 8.517, 1.014], [3.042, 4.961, 2.23], [4.888, 0.563, 2.218], [4.425, 7.042, 5.182], [5.792, 10.644, 12.016], [1.069, 12.433, 7.409], [0.427, 9.848, 4.349], [0.148, 10.034, 10.726], [9.787, 1.081, 7.655], [12.115, 1.32, 10.736], [6.921, 0.277, 5.623], [10.881, 0.441, 3.872], [1.742, 5.18, 11.443]]}}, "structure_relaxed_by_dft": {"cubic_cell_side_angstrom": 12.602, "positions_angstrom": {"Ga": [[10.97, 8.716, 5.427], [6.179, 7.711, 1.573], [6.101, 11.262, 1.725], [1.668, 10.332, 6.123]], "Ge": [[8.139, 11.037, 9.055], [6.605, 3.905, 8.662], [3.467, 8.427, 9.408], [10.148, 7.345, 11.634], [9.829, 4.077, 10.855], [1.511, 1.65, 12.187], [0.341, 1.152, 2.789], [11.97, 8.074, 0.706], [4.618, 5.548, 3.603], [9.784, 5.564, 4.452], [6.104, 1.9, 3.976], [9.379, 6.194, 8.047], [5.421, 9.143, 5.047], [0.775, 11.816, 9.49], [11.369, 6.592, 9.505], [6.899, 8.731, 9.358], [5.437, 0.445, 11.441], [11.281, 3.41, 4.079], [3.263, 1.186, 8.053], [6.025, 5.688, 6.863], [10.987, 2.835, 7.345], [9.234, 9.601, 2.363], [2.879, 11.587, 3.232], [0.771, 7.216, 3.752], [9.331, 0.88, 1.813], [3.04, 6.624, 0.375], [5.873, 1.661, 7.811], [3.481, 4.542, 9.809], [9.953, 0.53, 10.174], [12.43, 8.557, 8.532]], "S": [[8.176, 5.246, 9.818], [5.332, 3.621, 10.571], [8.865, 2.127, 11.293], [11.634, 6.54, 5.654], [5.071, 9.564, 8.217], [8.123, 11.605, 2.762], [9.272, 11.259, 11.048], [10.157, 5.216, 0.06], [7.711, 7.545, 7.373], [5.038, 7.204, 12.257], [6.308, 12.586, 9.314], [9.199, 4.405, 6.627], [3.756, 10.925, 5.416], [8.155, 8.483, 0.806], [0.053, 3.302, 5.892], [5.094, 9.428, 2.641], [6.65, 6.008, 2.959], [2.274, 3.172, 8.51], [1.839, 0.773, 4.342], [11.503, 6.742, 2.433], [0.851, 12.537, 0.972], [0.007, 3.264, 2.225], [11.153, 10.154, 1.435], [8.962, 8.817, 4.407], [10.744, 9.552, 7.531], [1.785, 8.472, 7.449]], "Se": [[11.855, 4.201, 9.444], [4.002, 6.218, 8.223], [7.801, 2.725, 2.587], [2.838, 0.075, 10.525], [4.609, 3.508, 4.927], [1.785, 8.54, 1.121], [3.071, 4.862, 1.96], [4.776, 0.604, 2.362], [3.711, 7.268, 4.929], [5.838, 10.791, 12.038], [0.706, 12.266, 7.215], [0.203, 9.812, 4.285], [0.214, 9.806, 10.543], [9.463, 0.204, 7.913], [12.25, 1.174, 10.29], [6.779, 0.568, 5.824], [10.798, 0.88, 3.943], [1.805, 5.563, 11.242]]}}, "run_times": ["a learned potential's quench at 0.5 K/ps in LAMMPS, 4 melts to a run, 4 runs (400 to 402 atoms): 5,203 to 5,477 s each on 4 vCPUs (Intel Xeon).", "a learned potential's quench of 6 small cells in LAMMPS (78 atoms): 190 s on 4 vCPUs (Intel Xeon).", "r²SCAN-D3 relaxation, 6 runs (78 to 81 atoms): 93 to 429 s each on 16 vCPUs (AMD EPYC, Intel Xeon).", "r²SCAN-D3 single point, 6 runs (78 to 81 atoms): 9 to 33 s each on 16 vCPUs (AMD EPYC, Intel Xeon).", "HSE06 single point, 6 runs (78 to 81 atoms): 33 to 59 s each on 16 vCPUs (AMD EPYC, Intel Xeon)."]}